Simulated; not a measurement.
{"subject": "a clean grain boundary", "material": "TiN (rock salt)", "boundary": "Σ43 (335)[1-10] symmetric tilt boundary", "method": "Plane-wave PAW DFT in our DFT code, at 0 K, without vibrations or spin–orbit coupling. The cell is a periodic bicrystal of 76 atoms, with two equivalent boundaries about 13 Å apart. r²SCAN relaxed its atoms (to 0.01 eV/Å, from a shaken start in place of the program's test for saddles) and its third vector, with the other two held at r²SCAN's bulk lattice. The boundary's energy is the bicrystal's excess over the perfect crystal, on the same k-points in the plane. The work of separation is the energy to part one boundary into two faces in 2 times its repeat, so it has no plastic work and no larger reconstruction. The faces are as the cut leaves them, and may keep part of the boundary. They may also be rough, or rebuild within that repeat as they relax. r²SCAN relaxed the faces on a coarser mesh, and their energy is on one as fine as the bicrystal's. Wherever its k-points in the plane aren't the bicrystal's, the work counts from a further single point of the bicrystal on them. The values in PBEsol and RPBE are single points on r²SCAN's structures, scaled evenly to each method's own bulk volume. The bicrystal's mesh has 126 k-points, a Gaussian smearing of 0.15 eV is extrapolated to none, and the smooth cutoff's middle is 510 eV in r²SCAN, 480 eV in PBEsol and 480 eV in RPBE. The search for lower electronic states was on for these energies.", "search": "Potentials only proposed the structures. 358 trials, many with annealing, varied the grains' slide and the boundary's number of atoms, in repeats of up to 2 coincidence cells, at the crystal's own composition. Most ran on the learned potential NEP89, and the learned potential PET-MAD ranked the best. The first two searches, which were independent, ended on the same energy. r²SCAN relaxed 5 candidates, and this is the lowest that ended soundly, or the simplest within 0.003 J/m² plus 0.7% of it. The cut is the weaker in r²SCAN of the two weakest that the potential found in 714 trials, in the boundary's own repeat and a larger one. It tried flat and wavy cuts, and others from annealing which side each atom goes to, on a fitted count of broken bonds.", "lab_check": "Our energies of conducting compounds' boundaries have no lab check, as we found no usable measurement.", "our_tests": "These are of samples from all our crystals. Of 62 boundaries searched again, about three times as long and from other seeds, 4 fell by 3 to 5% in energy and no other by over 1%. In 30, grains 1.7 times as thick changed the energy by 1.3% on average (at most 6.5%), and the excess volume by 0.03 Å (10% of its mean). Relaxing 13 again, with no symmetry and the program's own tolerances and test for saddles, left 12 within 0.5%, while one grain of the other transformed. On six, VASP's r²SCAN was within 3% of our DFT code's in the work of separation, and in the energy within 4%, or 0.003 J/m² for a twin of 0.02.", "doubts": ["Its work of separation is an upper bound, as a larger repeat or a further search may find a weaker cut."], "geometry": {"relation": "The upper grain is the lower one turned by 180° about the boundary's normal.", "disorientation_deg": 60.8, "lower_grain's_directions": {"x": "[1-10]", "y": "[55-6]"}, "r²SCAN_lattice_constants_A": [4.232, 4.232, 4.232], "in_series": ["symmetric tilt about [1-10], at 80.6° (the tilt angle, which is 0° on (001))"]}, "boundary_energy_J_m2": {"r²SCAN": 2.582, "PBEsol": 2.634, "RPBE": 2.268}, "work_of_separation_J_m2": {"r²SCAN": 3.19, "PBEsol": 3.36, "RPBE": 2.26}, "agreement": "The methods agree on the sign of the boundary's energy, and span 14% of r²SCAN's value. The methods agree on the sign of the work of separation, and span 34% of r²SCAN's value.", "r²SCAN_plain_faces": {"about": "r²SCAN relaxed the perfect crystal's slab, 14 Å thick or more and in its smallest repeat, at the flat cut on this plane that the potential found weakest. Where the grains' planes differ, it's the mean of their two slabs. They weren't rebuilt, and here lie well above the faces that the boundary's own cut leaves. The work to those faces is the work of that cleaving less the boundary's energy.", "work_of_cleaving_the_perfect_crystal_J_m2": 6.27, "work_of_separation_to_those_faces_J_m2": 3.69}, "r²SCAN_form": {"about": "A bond joins unlike atoms within 2.64 Å, so any between like atoms go uncounted. An atom is disturbed if its nearest shells, of twelve or more atoms, lie, as a root mean square, over a tenth of the shortest bond from their places in either grain. A hole's radius is the distance from its middle to the nearest nucleus. Counts are for one boundary.", "excess_volume_A3_per_A2": 0.38, "repeat_in_coincidence_cells": 1, "repeat's_area_A2": 29.4, "the_boundary's_plane_is": "a mirror", "disturbed_atoms_per_nm2": 44.3, "net_bonds_missing_per_nm2": 6.8, "bonds_cut_in_separation_per_nm2": 30.7, "shortest_distances_A": {"bicrystal": {"N–N": 2.29, "N–Ti": 1.96, "Ti–Ti": 2.56}, "bulk": {"N–N": 2.99, "N–Ti": 2.12, "Ti–Ti": 2.99}}, "roomiest_hole's_radius_A": {"bicrystal": 1.96, "bulk": 1.83}}, "r²SCAN_sites": {"about": "The 11 most disturbed of the boundary's unlike sites, and then the bulk's.", "columns": ["element", "height_over_the_boundary_A", "in_each_repeat", "bonds", "shortest_bond_A", "mean_bond_A", "voronoi_volume_A3", "bader_charge_e"], "rows": [["N", 0.0, 1, 6, 2.19, 2.25, 11.8, -1.75], ["Ti", 0.0, 1, 6, 2.1, 2.11, 9.7, 1.73], ["Ti", 0.0, 1, 6, 2.23, 2.35, 13.0, 1.45], ["N", 1.14, 2, 5, 1.96, 2.04, 9.5, -1.61], ["Ti", 1.28, 2, 5, 2.04, 2.1, 10.7, 1.59], ["N", 1.38, 2, 6, 2.1, 2.17, 10.1, -1.78], ["N", 2.06, 2, 6, 2.05, 2.17, 10.1, -1.79], ["Ti", 1.81, 2, 6, 2.01, 2.13, 9.6, 1.86], ["Ti", 2.47, 2, 6, 1.96, 2.1, 9.3, 1.89], ["Ti", 3.0, 2, 6, 2.07, 2.13, 9.6, 1.86], ["N", 2.8, 2, 6, 2.04, 2.1, 9.2, -1.85], ["Ti", "bulk", null, 6, 2.12, 2.12, 9.5, 1.83], ["N", "bulk", null, 6, 2.12, 2.12, 9.5, -1.83]]}, "r²SCAN_other_forms": [{"repeat_in_coincidence_cells": 1, "boundary_energy_J_m2": 2.703, "excess_volume_A3_per_A2": 0.78}, {"repeat_in_coincidence_cells": 1, "boundary_energy_J_m2": 2.757, "excess_volume_A3_per_A2": 0.43}], "r²SCAN_structure": {"about": "The relaxed bicrystal, in Cartesian Å. One boundary lies at z = 12.65, and the other at about 0.", "cell": [[2.993, 0.0, 0.0], [1.496, 9.812, 0.0], [0.0, 0.0, 25.292]], "atoms": ["N 1.50 9.33 0.00", "Ti 2.99 3.22 0.00", "Ti 1.50 5.70 0.00", "N 2.99 6.65 1.14", "Ti 1.50 0.47 1.28", "N 1.50 4.11 1.38", "Ti 1.50 7.82 1.81", "N 2.99 1.64 2.06", "Ti 2.99 5.21 2.47", "N 2.99 8.92 2.80", "Ti 1.50 2.72 3.00", "N 1.50 6.39 3.45", "Ti 2.99 0.24 3.76", "N 2.99 3.87 4.05", "Ti 2.99 7.55 4.41", "N 1.50 1.39 4.70", "Ti 1.50 5.01 5.06", "N 1.50 8.68 5.37", "Ti 2.99 2.53 5.65", "N 2.99 6.17 6.00", "Ti 1.50 0.00 6.32", "N 1.50 3.64 6.65", "Ti 1.50 7.28 6.99", "N 2.99 1.14 7.27", "Ti 2.99 4.80 7.59", "N 2.99 8.43 7.95", "Ti 1.50 2.27 8.24", "N 1.50 5.95 8.60", "Ti 1.50 9.57 8.89", "N 2.99 3.42 9.19", "Ti 2.99 7.09 9.65", "N 1.50 0.89 9.85", "Ti 1.50 4.60 10.18", "N 1.50 8.17 10.59", "Ti 2.99 1.99 10.83", "N 2.99 5.70 11.26", "Ti 2.99 9.34 11.37", "N 1.50 3.16 11.50", "N 2.99 0.49 12.65", "Ti 1.50 6.60 12.65", "Ti 2.99 4.12 12.65", "N 1.50 3.16 13.79", "Ti 2.99 9.34 13.93", "N 2.99 5.70 14.03", "Ti 2.99 1.99 14.46", "N 1.50 8.17 14.70", "Ti 1.50 4.60 15.12", "N 1.50 0.89 15.44", "Ti 2.99 7.09 15.65", "N 2.99 3.42 16.10", "Ti 1.50 9.57 16.40", "N 1.50 5.95 16.69", "Ti 1.50 2.27 17.05", "N 2.99 8.43 17.35", "Ti 2.99 4.80 17.71", "N 2.99 1.14 18.02", "Ti 1.50 7.28 18.30", "N 1.50 3.64 18.64", "Ti 1.50 0.00 18.97", "N 2.99 6.17 19.30", "Ti 2.99 2.53 19.64", "N 1.50 8.68 19.92", "Ti 1.50 5.01 20.23", "N 1.50 1.39 20.59", "Ti 2.99 7.55 20.89", "N 2.99 3.87 21.24", "Ti 2.99 0.24 21.54", "N 1.50 6.39 21.84", "Ti 1.50 2.72 22.29", "N 2.99 8.92 22.49", "Ti 2.99 5.21 22.82", "N 2.99 1.64 23.24", "Ti 1.50 7.82 23.48", "N 1.50 4.11 23.91", "Ti 1.50 0.47 24.01", "N 2.99 6.65 24.15"]}, "run_times": ["search for the boundary's low forms, on the learned potential NEP89 (in LAMMPS) and the learned potential PET-MAD, 2 runs: 343 to 360 s each on 16 vCPUs (AMD EPYC).", "r²SCAN relaxation of the bulk, in our DFT code (2 atoms): 16 s on 16 vCPUs (AMD EPYC).", "r²SCAN relaxation of one form of the boundary, with single points of it and of the perfect crystal, in our DFT code, 4 runs (76 atoms): 338 to 418 s each on 16 vCPUs (AMD EPYC, Intel Xeon, Intel Xeon 6975P-C).", "r²SCAN relaxation of one form of the boundary, with single points of it and of the perfect crystal, in our DFT code (148 atoms): 488 s on 32 vCPUs (Intel Xeon).", "r²SCAN single points of the bicrystal and the perfect crystal, in our DFT code, 3 runs (40 to 76 atoms): 1,939 to 2,938 s each on 16 vCPUs (Intel Xeon).", "search for the weakest cut, on the learned potential PET-MAD, 2 runs (76 to 152 atoms): 73 to 142 s each on 16 vCPUs (AMD EPYC).", "r²SCAN relaxation and single point of the cleaved cell, in our DFT code, 3 runs (44 to 76 atoms): 2,168 to 5,798 s each on 16 vCPUs (AMD EPYC, Intel Xeon).", "search for the weakest cut, by annealing on broken bonds and then on the learned potential PET-MAD, 2 runs (76 to 152 atoms): 201 to 253 s each on 16 vCPUs (AMD EPYC).", "r²SCAN relaxation and single point of the cleaved cell, in our DFT code, 2 runs (152 atoms): 98 to 125 s each on one H100.", "r²SCAN single point of the bicrystal, on the k-points of its wider cleaved cell, in our DFT code (76 atoms): 34 s on one H100.", "PBEsol relaxation of the bulk, in our DFT code (2 atoms): 14 s on 16 vCPUs (AMD EPYC).", "PBEsol single points of the bicrystal and the perfect crystal, in our DFT code (40 atoms): 911 s on 16 vCPUs (Intel Xeon).", "PBEsol single point of the cleaved cell, in our DFT code (152 atoms): 44 s on one H100.", "PBEsol single point of the bicrystal, on the k-points of its wider cleaved cell, in our DFT code (76 atoms): 23 s on one H100.", "RPBE relaxation of the bulk, in our DFT code (2 atoms): 17 s on 16 vCPUs (AMD EPYC).", "RPBE single points of the bicrystal and the perfect crystal, in our DFT code (40 atoms): 469 s on 16 vCPUs (AMD EPYC).", "RPBE single point of the cleaved cell, in our DFT code (152 atoms): 44 s on one H100.", "RPBE single point of the bicrystal, on the k-points of its wider cleaved cell, in our DFT code (76 atoms): 21 s on one H100.", "search for the perfect crystal's weakest flat cut, on the learned potential PET-MAD (44 atoms): 33 s on 8 vCPUs (AMD EPYC)."]}